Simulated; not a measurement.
{"film": "amorphous In–Ga–Zn oxide (In:Ga:Zn = 1:3:2)", "defect": "one H in an oxygen vacancy", "series": "Single H atoms in oxygen vacancies in amorphous In–Ga–Zn oxide (In:Ga:Zn = 1:3:2), from site to site", "method": "Plane-wave PAW DFT in our DFT code, at the one k-point (¼, ¼, ¼) and at the film's own fixed lattice. r²SCAN found the structures, with the middle of a smooth cutoff at 330 eV in the searches and then at 540 eV. HSE06, DD-PBE0 and HISS are single points at those structures, at 510 eV. DD-PBE0 has 1/ε∞ = 0.294 of exact exchange, by the film's calculated ε∞, and HISS is a double range-separated hybrid. An even number of electrons was relaxed without spin, and then tested for a lower magnetic state in r²SCAN, but in the hybrids only at saddles with a narrow gap. \"HSE06, relaxed\" is no single point, but has each structure converged again in HSE06. At each charge DFT relaxed starting structures about the site, and for a full shell that stayed there a learned potential proposed more. The lowest form at the site was taken, which needn't be the lowest in the cell. Where hops were searched, it then settled, step by step, into any lower minimum that it reaches with its electrons kept, either over less than 0.2 eV or, if that minimum is no hop away, by a way no higher than its lowest hop. Values are for the settled form unless they say otherwise. Only forms with the H on metal were searched, and a hydroxyl beside trapped electrons may lie lower. Further electrons count as the defect's if a metal within 4.2 Å of the H has a good share of them, so their trap may be a new bond beside it. Some starts at −1 moved metals or an O by 1 to 3 Å to make room for one, and how fast such a form arises is unknown. The learned potential followed up only the first round of those starts, and only where that gave a new or lower form. A hop moves an O or H by over 1.5 Å to another site, or changes what an H is bonded to. It keeps any trapped electrons at every minimum and saddle on its way, and in r²SCAN has a barrier back of at least 0.15 eV. Its barrier is r²SCAN's highest saddle over the start, with no zero-point energy or correction for images. Where it has several, those within 0.1 eV of that one were tested too, and some lower ones, as where its prefactor is large. Its rate adds the waiting time over any of them that lengthens the wait by a quarter or more in some method. An untested one may still be the slowest. A rate is along that one way, and counts no time in any minimum but the start. A hop's end may fall further. A single hop may be undone, so these aren't the activation energies of diffusion. Climbing-image nudged elastic bands (NEBs) ran towards the likeliest neighbouring minima. A saddle was sought at each hump, and any that converged was relaxed down both sides, until saddles, or NEBs with no hump, joined the two ends, or a few rounds had run. The lowest hops found are given, with each sort of end in turn. Rates are from harmonic transition-state theory with quantum modes and no thermal expansion, times Skodje and Truhlar's tunnelling factor for a parabolic barrier. A prefactor is one saddle's rate divided by exp(−barrier/kT), so it includes the zero-point energy, which the barrier leaves out. Every method's rate has r²SCAN's prefactor, in which any other mode within 15 cm⁻¹ of zero counts as 15. The modes are the whole cell's, at the lower cutoff. Structures and charges are r²SCAN's. In, Ga and Zn count as bonded to O within 2.65, 2.35 and 2.5 Å, and to H within 2.45, 2.2 and 2.25. A bond to O is broken or made if it passes that by 0.15 Å on both sides. Coordinates are in Å from the O, the vacant site, the H or the middle of two H.", "film's_making": "The film is modelled by 8 cubic, periodic and stoichiometric cells of 168 atoms, with no surface and no hydrogen of their own. A learned potential cooled each from a melt, at 10 K/ps from 1,900 to 700 K, at no pressure. r²SCAN relaxed the cells to zero pressure, though a cube keeps a shear stress of about 1 GPa, and aged them: it put a vacancy (neutral, and +2) or a proton at each O, or a hydride beside each metal atom, relaxed, undid that and relaxed again, and kept any form that was over 0.04 eV lower with no O–O or metal–metal bond. A wider search can still find lower ones. A sputtered or ALD film isn't made so, and its structure may differ.", "known_errors": "At 34 sites r²SCAN's search was repeated with twice the effort and another seed. Of their 50 lowest barriers, 37 stayed within 0.05 eV. The rest moved by a median of 24%, and three several-fold, mostly as the defect began in another form. At the full cutoff and with opposite finite differences, 12 hops' r²SCAN prefactors moved by 0.08 of a decade (root mean square; 20%), but the harmonic approximation itself wasn't tested. Converged again in cells eight times as large, in r²SCAN at the lower cutoff, 61 barriers moved by 0.10 eV (root mean square; 12% of their mean), and most where the defect rearranges the film widely. Nine more had saddles whose filled level lay over r²SCAN's conduction edge or within 0.3 eV of it, and at least four of those ionised. Even with their electrons kept at the defect, the nine fell by 25% on average (17% in HSE06 at those structures), and two by over 75%. At the same structures, 31 r²SCAN barriers differed in VASP by 0.05 eV (root mean square; 6%). Against the RPA at the same structures, 36 barriers of defects with H were on average 12% lower in r²SCAN, and 7 to 8% in HSE06 and DD-PBE0, while HISS's scattered by 12%. For 24 of bare vacancies, the root mean square difference was 5% in HSE06 and DD-PBE0, 10% in r²SCAN and 14% in HISS.", "lab_check": "We found no measured barrier or rate that is known to be this defect's, so these values are unchecked. Models of films' anneals and transistors' drift that were built on like calculations have missed their tests against measurements.", "cell": {"atoms": "In12 Ga36 Zn24 O96", "side_Å": 12.82, "film's_density_g/cm³": 5.48}, "site": "cell 1, site 87 (In2GaZn), an O that was chosen at random, apart from its cell's others", "charges": [{"charge": "+1", "start": {"vacant_O_site_in_the_perfect_film": {"its_metals_(and_how_many_O_each_has)": "Ga at 2.02 Å (6 O), In at 2.06 Å (5 O), In at 2.08 Å (5 O), Zn at 2.31 Å (5 O)", "Bader_charge_e": -1.26, "electron's_potential_energy_over_the_mean_at_O_eV": 0.2}, "hydrogen_is": "H on metal", "hydrogen": [{"nearest_O_Å": 2.605, "its_metals": "In at 1.82 Å (3 O), In at 1.99 Å (4 O)", "Bader_charge_e": -0.43}]}, "search": "36 relaxations at neighbouring places, 21 NEBs and 25 saddles", "hops": [{"hop": "from H on metal to a hydroxyl", "saddles_on_the_way": 1, "H_moves_Å": [1.77], "film's_change": {"furthest_move": "O by 0.34 Å"}, "saddle": {"its_unstable_mode_moves_most": "H", "hydrogen": [{"nearest_O_Å": 1.451, "its_metals": "In at 2.09 Å (4 O), In at 2.17 Å (4 O)", "Bader_charge_e": -0.05}], "atoms_within_3.5_Å_of_the_moving_H_xyz": "H 0.00 0.00 0.00; O -0.64 0.16 1.29; In 0.70 0.78 -1.81; In 1.17 -1.82 -0.08; Zn -2.42 -0.54 0.49; Ga -0.35 1.96 1.84; O 2.76 -0.22 -0.52; O 0.53 2.93 0.49; O 1.02 -2.09 2.02; Ga -0.67 -1.53 2.64; O -2.54 -1.32 -1.28; O -0.60 -3.07 -0.24; O -1.05 1.63 -2.49; Ga -1.17 -2.42 -1.93", "imaginary_wavenumber_cm⁻¹": 1203}, "end": {"hydrogen_is": "a hydroxyl", "hydrogen": [{"nearest_O_Å": 0.981, "next_O_Å": 2.82, "between_those_O_Å": 2.99, "nearest_O's_metals": "Ga at 1.93 Å (4 O), Zn at 2.15 Å (4 O)", "Bader_charge_e": 0.51}], "trapped_electrons": {"of_the_highest_filled_level": "In with 3 O has 18% (and gains 0.62 e), In with 4 O has 11% (and gains 0.45 e)", "closest_of_those_metals": "In–In at 2.98 Å, against 3.45 in the perfect film"}}, "end_over_the_start_eV": {"r²SCAN": 0.04, "HSE06": -0.1, "DD-PBE0": -0.09, "HISS": -0.03, "HSE06, relaxed": -0.1}, "barrier_eV": {"r²SCAN": 0.82, "HSE06": 0.84, "DD-PBE0": 0.9, "HISS": 1.04, "HSE06, relaxed": 0.85}, "barrier's_range_across_methods": {"eV": 0.22, "percent_of_their_mean": 24}, "zero-point_change_eV": -0.08, "rates": {"100 °C": {"prefactor_THz": 450.0, "log10_of_the_rate_per_second": {"r²SCAN": 3.6, "HSE06": 3.3, "DD-PBE0": 2.6, "HISS": 0.6, "HSE06, relaxed": 3.2}, "range_in_decades": 2.9, "H's_rate_over_D's": 3.6}, "250 °C": {"prefactor_THz": 160.0, "log10_of_the_rate_per_second": {"r²SCAN": 6.3, "HSE06": 6.1, "DD-PBE0": 5.6, "HISS": 4.2, "HSE06, relaxed": 6.0}, "range_in_decades": 2.1, "H's_rate_over_D's": 2.2}, "400 °C": {"prefactor_THz": 110.0, "log10_of_the_rate_per_second": {"r²SCAN": 7.9, "HSE06": 7.7, "DD-PBE0": 7.3, "HISS": 6.2, "HSE06, relaxed": 7.7}, "range_in_decades": 1.6, "H's_rate_over_D's": 1.8}}}, {"hop": "from H on metal to a hydroxyl", "saddles_on_the_way": 1, "H_moves_Å": [2.61], "film's_change": {"furthest_move": "Zn by 0.41 Å"}, "saddle": {"its_unstable_mode_moves_most": "H", "hydrogen": [{"nearest_O_Å": 1.376, "next_O_Å": 2.6, "between_those_O_Å": 3.02, "nearest_O's_metals": "Ga at 1.91 Å (4 O), Ga at 1.94 Å (4 O), Zn at 2.03 Å (4 O)", "its_metals": "In at 2.03 Å (3 O), In at 2.12 Å (4 O)", "Bader_charge_e": -0.03}], "atoms_within_3.5_Å_of_the_moving_H_xyz": "H 0.00 0.00 0.00; O -0.25 -1.10 -0.78; In -0.05 2.03 -0.03; In 0.40 -0.32 2.06; Ga -1.98 -1.10 0.09; Zn -0.29 -0.08 -2.53; O 0.52 1.53 -2.03; O -1.30 -1.68 1.73; O 1.98 1.21 1.63; O -2.14 0.41 -1.89; O 1.82 -1.77 1.65; Ga 2.71 -1.49 0.10; Ga 0.33 -2.86 -1.24; O 3.18 0.18 -0.56; O -3.33 0.02 0.73; O -1.83 2.94 -0.45", "imaginary_wavenumber_cm⁻¹": 1225}, "end": {"hydrogen_is": "a hydroxyl", "hydrogen": [{"nearest_O_Å": 0.969, "next_O_Å": 2.52, "between_those_O_Å": 2.94, "nearest_O's_metals": "Ga at 1.93 Å (4 O), Ga at 2.07 Å (5 O), Zn at 2.10 Å (4 O)", "Bader_charge_e": 0.56}], "trapped_electrons": {"of_the_highest_filled_level": "In with 3 O has 23% (and gains 0.72 e), In with 4 O has 11% (and gains 0.37 e)", "closest_of_those_metals": "In–In at 2.96 Å, against 3.45 in the perfect film"}}, "end_over_the_start_eV": {"r²SCAN": 0.25, "HSE06": 0.18, "DD-PBE0": 0.21, "HISS": 0.35, "HSE06, relaxed": 0.19}, "barrier_eV": {"r²SCAN": 1.13, "HSE06": 1.12, "DD-PBE0": 1.16, "HISS": 1.28, "HSE06, relaxed": 1.13}, "barrier's_range_across_methods": {"eV": 0.15, "percent_of_their_mean": 13}, "zero-point_change_eV": -0.06, "rates": {"100 °C": {"prefactor_THz": 160.0, "log10_of_the_rate_per_second": {"r²SCAN": -1.0, "HSE06": -1.0, "DD-PBE0": -1.5, "HISS": -3.1, "HSE06, relaxed": -1.1}, "range_in_decades": 2.1, "H's_rate_over_D's": 3.5}, "250 °C": {"prefactor_THz": 62.0, "log10_of_the_rate_per_second": {"r²SCAN": 2.9, "HSE06": 3.0, "DD-PBE0": 2.6, "HISS": 1.5, "HSE06, relaxed": 2.9}, "range_in_decades": 1.5, "H's_rate_over_D's": 2.1}, "400 °C": {"prefactor_THz": 45.0, "log10_of_the_rate_per_second": {"r²SCAN": 5.2, "HSE06": 5.2, "DD-PBE0": 4.9, "HISS": 4.1, "HSE06, relaxed": 5.2}, "range_in_decades": 1.2, "H's_rate_over_D's": 1.8}}}, {"hop": "H moves among the metals", "saddles_on_the_way": 1, "H_moves_Å": [3.86], "film's_change": {"furthest_move": "O by 1.22 Å", "move_over_0.5_Å": "4 O and 2 Ga", "bonds_broken": "2 In–O and 2 Ga–O", "bonds_made": "1 In–O and 1 Ga–O"}, "saddle": {"its_unstable_mode_moves_most": "H", "hydrogen": [{"nearest_O_Å": 1.996, "its_metals": "In at 1.76 Å (4 O), Zn at 2.12 Å (5 O)", "Bader_charge_e": -0.35}], "atoms_within_3.5_Å_of_the_moving_H_xyz": "H 0.00 0.00 0.00; In 0.23 -1.73 -0.20; O -0.77 1.84 0.12; Zn -1.92 0.53 -0.73; O 2.18 -0.69 -0.07; O -1.87 -1.45 -0.49; Ga 1.98 1.06 -1.15; O -0.24 0.21 2.53; In 1.79 0.53 1.94; Ga -1.15 1.72 1.89; O 2.09 1.95 0.53; O -1.34 0.84 -2.69; O 1.58 0.07 -2.81; O 0.98 2.51 -1.92; Ga -0.57 3.13 -1.12; O 0.73 -2.62 -2.05; O -2.88 1.34 1.42", "imaginary_wavenumber_cm⁻¹": 271}, "end": {"hydrogen_is": "H on metal", "hydrogen": [{"nearest_O_Å": 2.441, "its_metals": "Ga at 1.65 Å (4 O), In at 1.92 Å (4 O)", "Bader_charge_e": -0.45}]}, "end_over_the_start_eV": {"r²SCAN": 2.16, "HSE06": 2.21, "DD-PBE0": 2.24, "HISS": 2.33, "HSE06, relaxed": 2.21}, "barrier_eV": {"r²SCAN": 2.69, "HSE06": 2.71, "DD-PBE0": 2.75, "HISS": 2.86, "HSE06, relaxed": 2.71}, "barrier's_range_across_methods": {"eV": 0.17, "percent_of_their_mean": 6}, "zero-point_change_eV": -0.03, "rates": {"100 °C": {"prefactor_THz": 180.0, "log10_of_the_rate_per_second": {"r²SCAN": -22.1, "HSE06": -22.4, "DD-PBE0": -23.0, "HISS": -24.4, "HSE06, relaxed": -22.4}, "range_in_decades": 2.4, "H's_rate_over_D's": 1.2}, "250 °C": {"prefactor_THz": 180.0, "log10_of_the_rate_per_second": {"r²SCAN": -11.7, "HSE06": -11.9, "DD-PBE0": -12.3, "HISS": -13.3, "HSE06, relaxed": -11.9}, "range_in_decades": 1.7, "H's_rate_over_D's": 1.2}, "400 °C": {"prefactor_THz": 190.0, "log10_of_the_rate_per_second": {"r²SCAN": -5.9, "HSE06": -6.0, "DD-PBE0": -6.4, "HISS": -7.2, "HSE06, relaxed": -6.0}, "range_in_decades": 1.3, "H's_rate_over_D's": 1.2}}}]}], "note_on_the_runs": "A run of rough relaxations has up to four, with the time of all and the steps of the longest.", "run_times": ["rough r²SCAN relaxations of a search, in our DFT code, 9 runs (168 atoms): 302 to 568 s each on 8 vCPUs (AMD EPYC).", "rough r²SCAN bands, with their saddles and descents, in our DFT code, 21 runs (168 atoms): 320 to 1,306 s each on 8 vCPUs (AMD EPYC).", "r²SCAN saddle search and single point, in our DFT code, 3 runs (168 atoms): 196 to 305 s each on 8 vCPUs (AMD EPYC).", "single points in HSE06, DD-PBE0, HISS, with the search for lower states, in our DFT code, 6 runs (168 atoms): 37 to 58 s each on one H200.", "HSE06 saddle search and single point, in our DFT code, 3 runs (168 atoms): 26 to 32 s each on one H200.", "r²SCAN relaxation and single point, in our DFT code, 3 runs (168 atoms): 196 to 262 s each on 8 vCPUs (AMD EPYC).", "HSE06 relaxation and single point, in our DFT code, 3 runs (168 atoms): 21 to 28 s each on one H200.", "the whole cell's rough r²SCAN force constants, by finite differences, in our DFT code, 4 runs (168 atoms): 163 to 195 s each on one H200."]}